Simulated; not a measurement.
{"series": "Local modes of Ga_In–O_i in bixbyite In₂O₃, by charge", "what_changes": "the charge", "about": "These values are gathered from the members' own records, and the series may have further members that aren't given here. A pair of members is compared in the methods that have both. The methods disagree on it if two put it in opposite orders, each by more than any stated margin, and it's otherwise too close to tell if one is within that margin. Signs are counted likewise. A percentage is null where the mean size is within the margin. Agreement between methods doesn't show that they're right.", "quantities": [{"quantity": "the harmonic wavenumber of the highest local vibrational mode of the defect's light atoms and their neighbours, in cm⁻¹", "methods_and_checks": ["Plane-wave PAW DFT in VASP, by finite displacements, in cells of 64 to 224 sites. Each method relaxes the defect itself, on one fixed lattice. A mode counts as local only outside the host's phonon bands, so a defect with none may still vibrate faster than one whose mode lies in a gap between them. Another method's value is for the mode that is highest in r²SCAN, though it may not be that method's own highest. It's r²SCAN's value times their ratio, which may be from a smaller cell or fewer k-points. A small v is a vacancy. For modes of heavier atoms, r²SCAN passed a check against 45 measured lines in semiconductors, with none in an oxide. It found no mode for one. Its harmonic values of the rest were 2.0% off on average and 9% at worst, and its changes between defects in one host were 8% off, with the right sign in 269 of the 270 that were over 3%. HSE06 was about 2% off, and PBEsol and RPBE 3 to 4% too low."], "members": [{"member": "0", "note": "In r²SCAN it lies 45% above the host's phonon bands. The light atom with the largest share is O (51%), which is nearest to O at 1.49 Å and Ga at 1.92 Å.", "r²SCAN": 913.0, "HSE06": 1003.0, "PBEsol": 906.0, "RPBE": 880.0}, {"member": "+1", "note": "In r²SCAN it lies 68% above the host's phonon bands. The light atom with the largest share is O (51%), which is nearest to O at 1.35 Å and Ga at 1.99 Å.", "r²SCAN": 1057.0, "HSE06": 1262.0, "PBEsol": 1010.0, "RPBE": 982.0}, {"member": "+2", "note": "In r²SCAN it lies 44% above the host's phonon bands. The light atom with the largest share is O (53%), which is nearest to O at 1.45 Å and O at 1.45 Å.", "r²SCAN": 905.0, "HSE06": 1012.0, "PBEsol": 883.0, "RPBE": 854.0}], "agreement": {"margin": 10.0, "all methods": {"on_each_member's_sign": {"agree": 3, "disagree": 0}, "on_each_pair's_order": {"agree": 2, "disagree": 0, "too_close_to_tell": 1}}, "HSE06 against r²SCAN": {"on_each_member's_sign": {"agree": 3, "disagree": 0}, "on_each_pair's_order": {"agree": 2, "disagree": 0, "too_close_to_tell": 1}, "mean_difference": 134.0, "mean_absolute_difference_as_percent_of_the_mean_size": 14.0, "mean_absolute_difference_in_changes_between_members_as_percent_of_their_mean_size": 75.7}, "PBEsol against r²SCAN": {"on_each_member's_sign": {"agree": 3, "disagree": 0}, "on_each_pair's_order": {"agree": 2, "disagree": 0, "too_close_to_tell": 1}, "mean_difference": -25.3, "mean_absolute_difference_as_percent_of_the_mean_size": 2.6, "mean_absolute_difference_in_changes_between_members_as_percent_of_their_mean_size": 26.3}, "RPBE against r²SCAN": {"on_each_member's_sign": {"agree": 3, "disagree": 0}, "on_each_pair's_order": {"agree": 2, "disagree": 0, "too_close_to_tell": 1}, "mean_difference": -53.0, "mean_absolute_difference_as_percent_of_the_mean_size": 5.5, "mean_absolute_difference_in_changes_between_members_as_percent_of_their_mean_size": 27.6}}}]}